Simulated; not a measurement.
{"series": "Selective deposition: Ru(tmm)(CO)₃ [tricarbonyl(trimethylenemethane)ruthenium] on a layer of each inhibitor on bare Co(0001)", "what_changes": "the inhibitor", "about": "These values are gathered from the members' own records, and the series may have further members that aren't given here. A pair of members is compared in the methods that have both. The methods disagree on it if two put it in opposite orders, each by more than any stated margin, and it's otherwise too close to tell if one is within that margin. Signs are counted likewise. A percentage is null where the mean size is within the margin. Agreement between methods doesn't show that they're right.", "quantities": [{"quantity": "the whole precursor's adsorption energy on the full layer, in eV", "methods_and_checks": ["Plane-wave PAW DFT on slabs in the DFT code. Learned potentials proposed the structures, r²SCAN+rVV10 converged them, and any other method is a single point on those. Energies have no zero-point terms. Each member has the fastest of its searched reactions, by transition-state theory at 250 °C and 10 Pa, so the sort can change along the series. A product can fall back until its by-product leaves, or until a further step uses it up, which is assumed to take a second. An H atom that splits off an arriving molecule on a metal is assumed not to return. The layer is one packing in a small periodic cell, on an ideal slab, and a missing molecule repeats in every cell. A real layer has a range of gaps, and boundaries and dirt, and can spread aside to make room. A co-reactant can also change it, as by hydrolysing a silane's remaining ligands. So these numbers don't say whether a real film grows. No barrier in a layer has been checked against a measurement. Forty cases on layers were searched again, from another seed and with twice the effort. In r²SCAN+rVV10, 76 bound states moved by 0.06 eV on average (5% of the binding), and three were lower by 0.2 to 0.9 eV. 126 reactions' tops moved by 0.15 eV (13% of their mean distance from the gas's level): 12 were lower by 0.2 to 1.3 eV, and 14 higher by 0.2 to 1.0. So the fastest rate at 250 °C moved over a hundredfold on 17 of 75 faces. Both searches share their potentials and their rules for sites, and can miss the same path. These are calculated steps on ideal slabs, and no forecast of whether or where a film grows, even where the methods agree. A rule that we built on such steps called 22 of 50 published cases of selective deposition rightly (44%), where always saying “no selectivity” gets 25."], "members": [{"member": "AcOH [acetic acid]", "r²SCAN+rVV10": -0.33, "rev-vdW-DF2": -0.42, "optB88-vdW": -0.58}, {"member": "EtOH [ethanol]", "r²SCAN+rVV10": -0.39, "rev-vdW-DF2": -0.3, "optB88-vdW": -0.48}, {"member": "Hacac [acetylacetone (enol)]", "r²SCAN+rVV10": -0.54, "rev-vdW-DF2": -0.44, "optB88-vdW": -0.63}, {"member": "Si(nPr)(OMe)₃ [trimethoxy(propyl)silane]", "note": "It binds more strongly beyond a barrier to its entry.", "r²SCAN+rVV10": -0.54, "rev-vdW-DF2": -0.45, "optB88-vdW": -0.67}, {"member": "butanal", "r²SCAN+rVV10": -0.37, "rev-vdW-DF2": -0.32, "optB88-vdW": -0.5}, {"member": "hexyne [3-hexyne]", "r²SCAN+rVV10": -0.51, "rev-vdW-DF2": -0.41, "optB88-vdW": -0.62}]}, {"quantity": "the energy of the fastest reaction's top on the full layer, from the reactants, in eV", "methods_and_checks": ["Plane-wave PAW DFT on slabs in the DFT code. Learned potentials proposed the structures, r²SCAN+rVV10 converged them, and any other method is a single point on those. Energies have no zero-point terms. Each member has the fastest of its searched reactions, by transition-state theory at 250 °C and 10 Pa, so the sort can change along the series. A product can fall back until its by-product leaves, or until a further step uses it up, which is assumed to take a second. An H atom that splits off an arriving molecule on a metal is assumed not to return. The layer is one packing in a small periodic cell, on an ideal slab, and a missing molecule repeats in every cell. A real layer has a range of gaps, and boundaries and dirt, and can spread aside to make room. A co-reactant can also change it, as by hydrolysing a silane's remaining ligands. So these numbers don't say whether a real film grows. No barrier in a layer has been checked against a measurement. Forty cases on layers were searched again, from another seed and with twice the effort. In r²SCAN+rVV10, 76 bound states moved by 0.06 eV on average (5% of the binding), and three were lower by 0.2 to 0.9 eV. 126 reactions' tops moved by 0.15 eV (13% of their mean distance from the gas's level): 12 were lower by 0.2 to 1.3 eV, and 14 higher by 0.2 to 1.0. So the fastest rate at 250 °C moved over a hundredfold on 17 of 75 faces. Both searches share their potentials and their rules for sites, and can miss the same path. These are calculated steps on ideal slabs, and no forecast of whether or where a film grows, even where the methods agree. A rule that we built on such steps called 22 of 50 published cases of selective deposition rightly (44%), where always saying “no selectivity” gets 25."], "members": [{"member": "AcOH [acetic acid]", "note": "[C₂H₃O₂]* + Ru(tmm)(CO)₃ → [C₂H₃O₂]Ru(tmm)(CO)₂* + CO, where the inhibitor's group is in square brackets. Its top is a constrained structure, and no saddle.", "r²SCAN+rVV10": 1.7, "rev-vdW-DF2": 1.77, "optB88-vdW": 1.48}, {"member": "EtOH [ethanol]", "note": "Ru(tmm)(CO)₃ → C₇H₅O₃Ru* + H*, by C–H scission. Somewhere on its path inhibitors have moved across the face, with no barrier calculated for that.", "r²SCAN+rVV10": 1.08, "rev-vdW-DF2": 1.35, "optB88-vdW": 1.29}, {"member": "Hacac [acetylacetone (enol)]", "note": "Ru(tmm)(CO)₃ → Ru(tmm)(CO)₂* + CO*. Its top is a constrained structure, and no saddle. Somewhere on its path inhibitors have moved across the face, with no barrier calculated for that.", "rev-vdW-DF2": 1.48, "optB88-vdW": 0.89}, {"member": "Si(nPr)(OMe)₃ [trimethoxy(propyl)silane]", "note": "Ru(tmm)(CO)₃ → Ru(tmm)(CO)₂* + CO*. Its top is a constrained structure, and no saddle. Somewhere on its path inhibitors have moved across the face, with no barrier calculated for that.", "r²SCAN+rVV10": -2.02, "rev-vdW-DF2": -2.22, "optB88-vdW": -2.34}, {"member": "butanal", "note": "Ru(tmm)(CO)₃ → C₇H₅O₃Ru* + H*, by C–H scission. Its top is a constrained structure, and no saddle. Somewhere on its path inhibitors have moved across the face, with no barrier calculated for that.", "r²SCAN+rVV10": 4.89, "rev-vdW-DF2": 4.54, "optB88-vdW": 4.35}, {"member": "hexyne [3-hexyne]", "note": "Ru(tmm)(CO)₃ → C₇H₅O₃Ru* + H*, by C–H scission.", "r²SCAN+rVV10": 2.06, "rev-vdW-DF2": 2.17, "optB88-vdW": 2.07}]}, {"quantity": "the whole precursor's adsorption energy on the layer with one molecule missing, in eV", "methods_and_checks": ["Plane-wave PAW DFT on slabs in the DFT code. Learned potentials proposed the structures, r²SCAN+rVV10 converged them, and any other method is a single point on those. Energies have no zero-point terms. Each member has the fastest of its searched reactions, by transition-state theory at 250 °C and 10 Pa, so the sort can change along the series. A product can fall back until its by-product leaves, or until a further step uses it up, which is assumed to take a second. An H atom that splits off an arriving molecule on a metal is assumed not to return. The layer is one packing in a small periodic cell, on an ideal slab, and a missing molecule repeats in every cell. A real layer has a range of gaps, and boundaries and dirt, and can spread aside to make room. A co-reactant can also change it, as by hydrolysing a silane's remaining ligands. So these numbers don't say whether a real film grows. No barrier in a layer has been checked against a measurement. Forty cases on layers were searched again, from another seed and with twice the effort. In r²SCAN+rVV10, 76 bound states moved by 0.06 eV on average (5% of the binding), and three were lower by 0.2 to 0.9 eV. 126 reactions' tops moved by 0.15 eV (13% of their mean distance from the gas's level): 12 were lower by 0.2 to 1.3 eV, and 14 higher by 0.2 to 1.0. So the fastest rate at 250 °C moved over a hundredfold on 17 of 75 faces. Both searches share their potentials and their rules for sites, and can miss the same path. These are calculated steps on ideal slabs, and no forecast of whether or where a film grows, even where the methods agree. A rule that we built on such steps called 22 of 50 published cases of selective deposition rightly (44%), where always saying “no selectivity” gets 25."], "members": [{"member": "AcOH [acetic acid]", "r²SCAN+rVV10": -0.5, "rev-vdW-DF2": -0.6, "optB88-vdW": -0.86}, {"member": "EtOH [ethanol]", "r²SCAN+rVV10": -0.52, "rev-vdW-DF2": -0.41, "optB88-vdW": -0.64}, {"member": "Hacac [acetylacetone (enol)]", "r²SCAN+rVV10": -2.04, "rev-vdW-DF2": -2.09, "optB88-vdW": -2.3}, {"member": "Si(nPr)(OMe)₃ [trimethoxy(propyl)silane]", "r²SCAN+rVV10": -2.69, "rev-vdW-DF2": -2.46, "optB88-vdW": -2.2}, {"member": "butanal", "r²SCAN+rVV10": -0.54, "rev-vdW-DF2": -0.46, "optB88-vdW": -0.7}, {"member": "hexyne [3-hexyne]", "r²SCAN+rVV10": -0.82, "rev-vdW-DF2": -0.74, "optB88-vdW": -0.71}]}, {"quantity": "the energy of the fastest reaction's top on the layer with one molecule missing, from the reactants, in eV", "methods_and_checks": ["Plane-wave PAW DFT on slabs in the DFT code. Learned potentials proposed the structures, r²SCAN+rVV10 converged them, and any other method is a single point on those. Energies have no zero-point terms. Each member has the fastest of its searched reactions, by transition-state theory at 250 °C and 10 Pa, so the sort can change along the series. A product can fall back until its by-product leaves, or until a further step uses it up, which is assumed to take a second. An H atom that splits off an arriving molecule on a metal is assumed not to return. The layer is one packing in a small periodic cell, on an ideal slab, and a missing molecule repeats in every cell. A real layer has a range of gaps, and boundaries and dirt, and can spread aside to make room. A co-reactant can also change it, as by hydrolysing a silane's remaining ligands. So these numbers don't say whether a real film grows. No barrier in a layer has been checked against a measurement. Forty cases on layers were searched again, from another seed and with twice the effort. In r²SCAN+rVV10, 76 bound states moved by 0.06 eV on average (5% of the binding), and three were lower by 0.2 to 0.9 eV. 126 reactions' tops moved by 0.15 eV (13% of their mean distance from the gas's level): 12 were lower by 0.2 to 1.3 eV, and 14 higher by 0.2 to 1.0. So the fastest rate at 250 °C moved over a hundredfold on 17 of 75 faces. Both searches share their potentials and their rules for sites, and can miss the same path. These are calculated steps on ideal slabs, and no forecast of whether or where a film grows, even where the methods agree. A rule that we built on such steps called 22 of 50 published cases of selective deposition rightly (44%), where always saying “no selectivity” gets 25."], "members": [{"member": "AcOH [acetic acid]", "note": "Ru(tmm)(CO)₃ → C₇H₅O₃Ru* + H*, by C–H scission. Somewhere on its path inhibitors have moved across the face, with no barrier calculated for that.", "r²SCAN+rVV10": 0.86, "rev-vdW-DF2": 1.13, "optB88-vdW": 1.0}, {"member": "EtOH [ethanol]", "note": "Ru(tmm)(CO)₃ → C₇H₅O₃Ru* + H*, by C–H scission. Its top is a constrained structure, and no saddle. Somewhere on its path inhibitors have moved across the face, with no barrier calculated for that.", "r²SCAN+rVV10": 0.55, "rev-vdW-DF2": 0.64, "optB88-vdW": 0.42}, {"member": "Hacac [acetylacetone (enol)]", "note": "Ru(tmm)(CO)₃ → C₇H₅O₃Ru* + H*, by C–H scission. Somewhere on its path inhibitors have moved across the face, with no barrier calculated for that.", "r²SCAN+rVV10": -1.37, "rev-vdW-DF2": -1.34, "optB88-vdW": -1.37}, {"member": "Si(nPr)(OMe)₃ [trimethoxy(propyl)silane]", "note": "Ru(tmm)(CO)₃ → C₇H₅O₃Ru* + H*, by C–H scission. Somewhere on its path other bonds changed too, or an inhibitor was pushed up.", "r²SCAN+rVV10": -2.15, "rev-vdW-DF2": -2.21, "optB88-vdW": -2.08}, {"member": "butanal", "note": "Ru(tmm)(CO)₃ → C₇H₅O₃Ru* + H*, by C–H scission. Somewhere on its path inhibitors have moved across the face, with no barrier calculated for that.", "r²SCAN+rVV10": 1.41, "rev-vdW-DF2": 1.79, "optB88-vdW": 1.67}, {"member": "hexyne [3-hexyne]", "note": "Ru(tmm)(CO)₃ → C₇H₅O₃Ru* + H*, by C–H scission.", "r²SCAN+rVV10": 0.23, "rev-vdW-DF2": 0.2, "optB88-vdW": 0.09}]}]}